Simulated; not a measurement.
{"formula": "Ba2AuIn7", "space_group": "P4mm", "property": "Bader charges", "method": {"name": "r²SCAN, with Bader's analysis of the density", "program": "our DFT code", "known_error": "In our tests on over 100 crystals, our DFT code's and VASP's mean charges of an element differed by 0.01 e in the median, and by about 0.3 e at most, in perchlorates, where our DFT code's match a calculation with all the electrons."}, "notes": ["Sites are numbered by element in the order of the structure's list, and are given only where an element's atoms differ by 0.05 e or more.", "A Bader charge is not an oxidation state: in a salt it's usually smaller, and in an alloy it also counts how the atoms share the space.", "Our own script averages the atoms' charges, and gives any maximum of the density on a bond between two like atoms of a non-metal or metalloid to those atoms.", "Electrons between the atoms, as in an electride, count as an atom's unless the density has a maximum there.", "The values leave out spin–orbit coupling."], "caution": "The crystal's structure or ground state is in some doubt; see the notes after the results.", "structure": {"cell": {"a": 4.888, "c": 12.14}, "sites": [["Ba", "1a", 0, 0, 0], ["Ba", "1b", 0.5, 0.5, 0.494], ["Au", "1a", 0, 0, 0.3731], ["In", "1a", 0, 0, 0.5983], ["In", "1b", 0.5, 0.5, 0.1152], ["In", "1b", 0.5, 0.5, 0.8805], ["In", "2c", 0.5, 0, 0.2574], ["In", "2c", 0.5, 0, 0.7423]], "relaxed_in": "r²SCAN", "starting_structure": "a guess, made by putting other elements into another crystal's structure, and relaxing or resizing it with learned potentials"}, "values": {"mean_charges_e": {"Ba": 1.27, "Au": -1.14, "In": -0.2}, "charges_of_unlike_sites_e": {"In1": -0.19, "In2": -0.49, "In3": -0.42, "In4": 0.08, "In5": -0.23}, "mean_basin_volumes_Å3": {"Ba": 29.4, "Au": 30.5, "In": 28.7}}, "ground_state": {"method": "r²SCAN", "program": "our DFT code", "energy_above_hull_meV_per_atom": 0, "magnetic_order": "none"}, "notes_on_the_results": {"notes": ["The remaining notes are on the crystal's structure and ground state.", "Learned potentials relaxed some other structures of this formula and put them higher, and DFT didn't calculate them, so one may still be lower."]}, "run_times": {"this_property": ["Our DFT code, r²SCAN single point with Bader charges (10 atoms, 294 k-points): 33 s on 4 vCPUs (AMD EPYC)."]}}